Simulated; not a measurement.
{"formula": "Nb6PtGa", "space_group": "Pm-3", "property": "magnetic ground state among collinear orders", "method": {"name": "r²SCAN", "program": "dft", "known_error": "On metals with no moment on V to Ni or in an f shell in our tests, it told rightly whether a magnet has a net moment or is an antiferromagnet in 4 of 7, gave moments to 7 of 18 that have no magnetic order, and made weak magnets' moments several times too large. Its competing phases and elements may have used any of our builds. Put on one zero, their energies agreed within 0.13 meV per atom in nine of ten, but about one magnetic run in fifty ended in another state."}, "notes": ["The moments are spins alone, and a site's is that within a sphere whose radius is about 0.4 of its atom's shortest bond.", "The values with spin–orbit coupling rest on a further run, with no atom moved and the spins started along c. All the others leave it out.", "The polarisation is averaged over about 0.1 eV."], "caution": "Some of these results are doubtful; see the notes after them.", "values": {"magnetic_order": "ferromagnetic", "kind_of_order_is_decided_in_this_method": false, "net_moment_μB_per_formula_unit": 1.0, "magnetisation_T": 0.085, "site_moments_μB": {"Nb": 0.09, "Pt": 0.09}, "spin_polarisation_at_fermi_level_percent": 18, "with_spin_orbit": {"net_spin_moment_μB_per_formula_unit": 0.44}, "without_it_on_the_same_k_points": {"net_spin_moment_μB_per_formula_unit": 0.96}, "list_of_orders": [{"order": "parallel spins", "energy_meV_per_magnetic_atom": 0}, {"order": "no moments", "energy_meV_per_magnetic_atom": 1.4}]}, "structure": {"cell": {"a": 5.167}, "sites": [["Nb", "6f", 0.2468, 0, 0.5], ["Pt", "1a", 0, 0, 0], ["Ga", "1b", 0.5, 0.5, 0.5]], "relaxed_in": "r²SCAN", "starting_structure": "a guess, made by putting other elements into a structure that a learned potential had relaxed, and scaling its cell"}, "ground_state": {"method": "r²SCAN", "program": "dft", "energy_above_hull_meV_per_atom": 33}, "notes_on_the_results": {"notes": ["By their coarse meshes of k-points, the list's energies can be several meV off.", "The magnetic order is undecided, since the lowest states are too close to rank with confidence. One of them has no moments, and the values are for another. DFT often gives a metal weak moments that the real one lacks, so this one's may not be real.", "This is the lowest state found from seven collinear starts. The list's distances and energies, per Nb or Pt atom, are from rougher runs with fewer k-points, on the structure relaxed from parallel spins. With the full k-points, and relaxed only where that promised a gain, the best other state lies 1.6 meV per Nb or Pt atom higher."]}}